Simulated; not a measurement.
{"material": "amorphous Si₅₄Al₂₅Y₁₁Mg₁₀ oxynitride with 6% N", "family": "silicate, aluminate and oxynitride glasses", "design": {"Al": 25, "Mg": 10, "Sr": 0, "La": 0, "Y": 11, "Sc": 0, "Ta": 0, "Ti": 0, "nitrogen": 6}, "nominal_atomic_percent": {"Si": 20.23, "Al": 9.36, "Y": 4.12, "Mg": 3.75, "O": 58.79, "N": 3.75}, "method": "One small cell of this glass, which a learned potential quenched from the melt. r²SCAN in the DFT code relaxed the atoms without spin, in a cell whose volume the potential had set, and HSE06 was run on the result. A gap lies between a cell's highest filled and lowest empty levels at Γ, so tail and defect states count. The formation energy is from the elements' crystals and O₂ and N₂ molecules, with no correction. The quench is many orders of magnitude faster than any real melt's, and the glass has no hydrogen or pores, so a deposited film may be denser or lighter. This composition may crystallise, unmix or lose nitrogen when it is really melted.", "check_against_measurements": "None of these values has been checked against measurements.", "atoms_in_the_cell": {"Al": 8, "Mg": 3, "N": 3, "O": 47, "Si": 16, "Y": 3}, "shows_crystalline_order": false, "formation_energy_ev_per_atom": -2.942, "r2scan_gap_ev": 4.422, "hse06_gap_ev": 5.431, "relaxation": {"converged": true, "steps": 12, "energy_change_ev": -0.087, "largest_force_left_ev_per_angstrom": 0.014}, "structure_from_the_learned_potential": {"cubic_cell_side_angstrom": 10.184, "positions_angstrom": {"Al": [[1.356, 1.067, 6.331], [8.404, 6.278, 6.182], [0.749, 4.399, 7.243], [5.403, 4.974, 5.57], [2.082, 2.05, 0.669], [8.734, 9.884, 2.561], [8.334, 1.896, 4.701], [6.256, 0.221, 4.377]], "Mg": [[3.172, 7.974, 9.42], [5.67, 9.009, 9.565], [8.101, 2.902, 1.454]], "N": [[9.118, 9.373, 9.394], [5.244, 9.882, 2.919], [1.176, 2.112, 2.288]], "O": [[2.586, 3.659, 0.308], [4.24, 9.114, 8.119], [3.792, 2.259, 8.43], [6.787, 3.208, 8.305], [9.434, 6.758, 0.228], [4.206, 2.199, 3.404], [7.003, 7.569, 9.509], [8.515, 2.12, 6.397], [0.843, 10.121, 7.502], [5.964, 7.224, 2.867], [6.179, 2.865, 1.818], [8.745, 1.8, 9.077], [4.711, 6.563, 5.497], [7.997, 7.14, 4.721], [9.952, 4.297, 1.481], [1.464, 8.721, 9.798], [5.577, 9.985, 5.922], [6.539, 2.039, 4.365], [2.001, 5.048, 8.252], [2.195, 6.341, 5.134], [1.09, 1.099, 9.82], [2.661, 0.072, 3.132], [8.063, 0.205, 4.127], [6.53, 0.528, 9.666], [8.13, 5.781, 2.471], [5.665, 4.458, 3.941], [3.218, 8.712, 5.683], [4.553, 4.898, 9.358], [0.656, 0.998, 4.748], [10.091, 5.519, 5.857], [9.377, 4.034, 7.915], [0.293, 9.678, 2.583], [8.756, 7.015, 7.77], [2.569, 6.365, 0.256], [8.139, 8.335, 2.26], [4.311, 3.696, 6.211], [0.437, 6.746, 3.271], [1.048, 4.29, 3.901], [6.912, 5.333, 6.494], [1.707, 2.854, 6.724], [4.438, 8.371, 0.82], [9.002, 2.872, 3.382], [3.71, 1.248, 1.008], [7.774, 4.613, 0.204], [3.235, 0.98, 6.351], [3.488, 7.655, 3.231], [8.383, 0.893, 1.287]], "Si": [[8.617, 7.722, 9.233], [4.141, 9.705, 6.59], [2.902, 4.978, 9.627], [1.174, 0.717, 3.225], [7.57, 7.142, 3.169], [8.144, 0.526, 9.872], [5.637, 2.997, 3.347], [0.627, 9.934, 9.097], [4.838, 8.281, 2.408], [0.841, 5.797, 4.481], [8.833, 5.46, 1.068], [3.4, 2.63, 6.951], [3.455, 7.306, 4.884], [8.312, 2.808, 7.859], [0.277, 3.413, 2.798], [3.997, 0.812, 2.566]], "Y": [[5.235, 2.526, 9.896], [1.402, 7.727, 1.661], [6.571, 5.409, 8.701]]}}, "structure_relaxed_by_dft": {"cubic_cell_side_angstrom": 10.184, "positions_angstrom": {"Al": [[1.364, 1.043, 6.341], [8.402, 6.279, 6.17], [0.744, 4.393, 7.26], [5.405, 4.943, 5.569], [2.104, 2.065, 0.654], [8.711, 9.902, 2.548], [8.284, 1.923, 4.69], [6.243, 0.219, 4.384]], "Mg": [[3.135, 7.954, 9.376], [5.634, 9.043, 9.612], [8.048, 2.915, 1.476]], "N": [[9.117, 9.379, 9.403], [5.248, 9.851, 2.924], [1.203, 2.133, 2.287]], "O": [[2.731, 3.655, 0.327], [4.239, 9.088, 8.122], [3.747, 2.236, 8.439], [6.778, 3.226, 8.295], [9.384, 6.742, 0.175], [4.163, 2.138, 3.393], [6.968, 7.607, 9.526], [8.499, 2.15, 6.373], [0.856, 10.114, 7.534], [5.991, 7.196, 2.886], [6.125, 2.855, 1.816], [8.737, 1.792, 9.04], [4.763, 6.565, 5.548], [8.015, 7.145, 4.709], [9.954, 4.285, 1.453], [1.491, 8.774, 9.857], [5.579, 9.961, 5.926], [6.493, 2.043, 4.364], [2.002, 5.022, 8.272], [2.246, 6.273, 5.184], [1.056, 1.145, 9.832], [2.633, 10.171, 2.995], [8.05, 0.223, 4.121], [6.522, 0.541, 9.68], [8.176, 5.786, 2.464], [5.587, 4.442, 3.92], [3.226, 8.682, 5.696], [4.562, 4.994, 9.283], [0.742, 0.969, 4.737], [10.109, 5.533, 5.865], [9.365, 4.033, 7.917], [0.265, 9.714, 2.563], [8.675, 6.995, 7.781], [2.558, 6.369, 0.26], [8.122, 8.355, 2.244], [4.306, 3.686, 6.235], [0.524, 6.826, 3.308], [1.02, 4.323, 3.884], [6.94, 5.286, 6.464], [1.697, 2.837, 6.723], [4.39, 8.341, 0.862], [8.997, 2.877, 3.377], [3.72, 1.219, 0.973], [7.758, 4.585, 0.223], [3.24, 0.962, 6.347], [3.522, 7.613, 3.274], [8.371, 0.923, 1.274]], "Si": [[8.576, 7.743, 9.238], [4.148, 9.684, 6.597], [2.924, 5.0, 9.632], [1.185, 0.72, 3.2], [7.606, 7.141, 3.153], [8.134, 0.539, 9.861], [5.569, 2.978, 3.337], [0.625, 9.95, 9.134], [4.864, 8.243, 2.428], [0.864, 5.82, 4.492], [8.843, 5.456, 1.036], [3.39, 2.613, 6.954], [3.489, 7.268, 4.93], [8.295, 2.812, 7.845], [0.275, 3.424, 2.785], [4.001, 0.766, 2.521]], "Y": [[5.206, 2.581, 9.878], [1.59, 7.853, 1.777], [6.615, 5.441, 8.674]]}}, "run_times": ["a learned potential's quench at 7 K/ps in LAMMPS, 4 melts to a run, 4 runs (398 to 403 atoms): 3,466 to 3,539 s each on 4 vCPUs (AMD EPYC).", "a learned potential's quench of 6 small cells in LAMMPS (80 atoms): 194 s on 4 vCPUs (AMD EPYC).", "r²SCAN relaxation, 6 runs (80 to 83 atoms): 27 to 62 s each on 16 vCPUs (Intel Xeon).", "r²SCAN single point, 6 runs (80 to 83 atoms): 7 to 19 s each on 16 vCPUs (Intel Xeon).", "HSE06 single point, 6 runs (80 to 83 atoms): 14 to 27 s each on 16 vCPUs (Intel Xeon)."]}